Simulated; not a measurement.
{"material": "Pm-3m Pd₃Sn(110) on C2/m Ga₂O₃(100)", "family": "metals on semiconductors and insulators", "design": {"substrate": "Ga2O3", "film": "Pd3Sn", "fit": 1}, "method": "One abrupt interface between two stoichiometric slabs in vacuum, at 0 K, with the film strained to the substrate. Indices are on the axes of each space group's standard setting. Each crystal was relaxed beforehand in r²SCAN+rVV10 in VASP. The learned potential PET-MAD ranked its faces and endings, and with D3 chose the arrangement, and but for magnetic metals and some other magnets set the film's thinning and inner displacements and each slab's far face, which DFT holds as they are. r²SCAN+rVV10 in our DFT code (PAW, 480 eV, dipole correction) relaxed up to 6 Å on each side of the interface, and the same atoms of each slab alone, for up to three pairs of endings. The values are those of the pair with the highest work of separation less the cost of its two cuts, which is the potential's less what the bare slabs gain in DFT. Band edges are those of the unstrained bulk crystals in HSE06, plus any spin–orbit shift from r²SCAN in VASP, lined up by the atoms' potentials in each slab's middle, and followed to the interface along any field there.", "check_against_measurements": {"summary": "The barriers were compared with published measurements on 249 pairs, whatever face was measured and with a pair's two barriers related by its measured gap, and were 0.45 eV off for electrons and 0.53 for holes (root mean square), with the largest misses on wide gaps. Their differences between two substrates under one metal beat predicting none, though for electrons only narrowly without the gaps of over 5 eV, but those between two metals on one substrate didn't: they were 0.44 eV off against 0.38, though 70% of those measured at 0.2 eV or more had the right sign. The works were compared with those of 62 pairs, mostly from liquid drops on ceramics or glass and then raised by 28% (the median by which the solid metals' calculated surface energies exceed their liquids' measured surface tensions), and were 0.76 J/m² too high on average, most of all on nitrides, SiC and diamond, and their differences were worse than predicting none (1.04 against 0.54 J/m²). The dipole is unchecked. Where two metals' barriers were calculated to differ by 0.65 eV or more, the measured difference was typically a third of that, so a ranking of metals is the calculation's, and may not hold in real contacts. The 25 electron barriers that were calculated at 0.6 eV or less, with 1.5 eV or more for holes, were 0.5 eV too low on average. About a fifth of the library was added after this comparison: most of its magnets, ordered alloys and semimetals, every crystal of over 24 atoms, and those with Pr, Nd or a noble gas. Eleven electron barriers with those metals, seven of them Cr's, were then 0.77 eV off, or 0.43 without Cr on BN, which was 2.2 eV too low. Three more were stopped unfinished.", "properties": {"electron barrier": {"bar": "missed, with an error in a change of substrate of 0.63 eV, against a bar of 0.40 and 1.31 for predicting no change", "least_change_taken_as_resolved": "0.65 eV"}, "hole barrier": {"bar": "missed, with an error in a change of substrate of 0.80 eV, against a bar of 0.40 and 1.71 for predicting no change", "least_change_taken_as_resolved": "0.8 eV"}}, "failed": {"a barrier's change between two metals on one substrate": "an error of 0.44 eV, against a bar of 0.40 and 0.38 for predicting no change", "work of separation": "an error in a change of 1.04 J/m², against a bar of 0.45 and 0.54 for predicting no change"}}, "known_limit": "Against measurements of liquid metals on crystals with a gap, this method's works of separation did worse than predicting no change. They are those of ideal, clean faces, and can be many times the measured ones, above all on diamond, SiC and nitrides. Our DFT code often warns that a k-mesh, which is shifted off Γ, lacks the crystal's symmetry. For 107 bulk crystals with that warning, the HSE06 gaps were within 0.1 eV of VASP's. Its effect on the slabs is untested.", "warnings": ["Nothing tests how far the two crystals would react in time, or whether this interface could be grown. Other faces, endings or oxygen contents can give very different values."], "substrate": {"formula": "Ga2O3", "space_group": "C2/m", "lattice_lengths_A": [12.235, 3.04, 5.807], "face": "(100)", "cells_in_the_ending": 1, "outer_planes_before_relaxing": "GaO₂, Ga at 1.0 Å, O₂ at 2.1 Å", "on_the_relaxed_bare_face": "each element's outermost atom lies at a depth of 0.0 Å for O and 0.3 Å for Ga", "hse06_gap_eV": 4.17, "r2scan_rvv10_gap_without_spin_orbit_coupling_eV": 2.97, "spin_orbit_coupling_included": true, "bare_ionisation_energy_eV": 8.14, "bare_electron_affinity_eV": 3.97}, "film": {"formula": "Pd3Sn", "space_group": "Pm-3m", "lattice_lengths_A": [3.993, 3.993, 3.993], "face": "(110)", "cells_in_the_ending": 1, "outer_planes_before_relaxing": "Pd₂, PdSn at 1.4 Å, Pd₂ at 2.8 Å", "on_the_relaxed_bare_face": "each element's outermost atom lies at a depth of 0.0 Å for Pd and 1.2 Å for Sn", "note": "The lattice lengths are the unstrained crystal's, and the bare levels the strained film's.", "bare_work_function_eV": 4.33}, "fit": "3 cells of Pd₃Sn(110) on 4 of Ga₂O₃(100), with [1-10] along [001], in 70.6 Å² and 220 atoms; the film is strained by +2.8% and +1.5% in the plane and −1.4% along its normal", "values": {"electron_barrier_eV": 0.49, "hole_barrier_eV": 3.68, "work_of_separation_J_per_m2": 1.11, "shortest_distance_across_A": 2.26, "interface_dipole_eV": -0.13}, "standard_errors": {}, "definitions": {"electron_barrier_eV": "The substrate's conduction edge less the Fermi level.", "hole_barrier_eV": "The Fermi level less the substrate's valence edge.", "work_of_separation_J_per_m2": "The energy to part the interface into two relaxed slabs, with the film still strained.", "shortest_distance_across_A": "The shortest distance between an atom of the substrate and one of the film.", "interface_dipole_eV": "How far joining raises the film's levels against the substrate's, from where a common vacuum level puts them."}, "search": ["the learned potential PET-MAD, with D3's dispersion, relaxed 32 placings of 3 pairs of endings, and has a work of separation of 1.31 J/m² for this one", "Ga₂O₃ ends, before relaxing and in one cell of its face, in GaO₂, Ga at 1.0 Å, O₂ at 2.1 Å", "Pd₃Sn ends, before relaxing and in one cell of its face, in Pd₂, PdSn at 1.4 Å, Pd₂ at 2.8 Å"], "other_endings": ["in the same DFT with Pd₃Sn ending in Pd, PdSn at 1.4 Å, Pd₂ at 2.8 Å (the cut goes through a plane of Pd₂, and leaves it partly filled, with Pd), which ranks 0.43 J/m² behind: electron barrier 0.66 eV, hole barrier 3.51 eV, dipole −0.32 eV and work of separation 0.85 J/m², with a bare work function of 4.31 eV for Pd₃Sn and Pd–O nearest across (its joined cell's furthest atom, of Pd, moved 0.35 Å)", "in the same DFT with Pd₃Sn ending in PdSn, Pd₂ at 1.4 Å, PdSn at 2.8 Å, which ranks 0.45 J/m² behind: electron barrier 0.31 eV, hole barrier 3.85 eV, dipole +0.32 eV and work of separation 0.66 J/m², with a bare work function of 4.60 eV for Pd₃Sn and Sn–O nearest across (its joined cell's furthest atom, of Sn, moved 0.20 Å; less sure, for charge in r²SCAN's own bands)"], "bonding": "shortest distance across 2.26 Å (Pd–O, the film's atom first); contacts within 1.17 times their covalent radii and 0.7 Å of both atoms' shortest: Pd–O 5.7 per nm² at 2.26–2.39 Å, Pd–Ga 5.7 per nm² at 2.71–2.73 Å", "structure": {"cell_A": [[0.0, 5.807, 0.0], [-12.159, 0.0, 0.0], [0.0, 0.0, 50.4]], "symbols": "O O Ga Ga O O Ga Ga O O O O Ga Ga O O Ga Ga O O O O Ga Ga O O Ga Ga O O O O Ga Ga O O Ga Ga O O O O Ga Ga O O Ga Ga O O O O Ga Ga O O Ga Ga O O O O Ga Ga O O Ga Ga O O O O Ga Ga O O Ga Ga O O O O Ga Ga O O Ga Ga O O O O Ga Ga O O Ga Ga O O O O Ga Ga O O Ga Ga O O O O Ga Ga O O Ga Ga O O O O Ga Ga O O Ga Ga O O O O Ga Ga O O Ga Ga O O O O Ga Ga O O Ga Ga O O O O Ga Ga O O Ga Ga O O Pd Sn Pd Pd Pd Sn Pd Pd Pd Sn Pd Pd Pd Sn Pd Pd Pd Sn Pd Pd Pd Sn Pd Pd Pd Sn Pd Pd Pd Sn Pd Pd Pd Sn Pd Pd Pd Sn Pd Pd Pd Sn Pd Pd Pd Sn Pd Pd Pd Sn Pd Pd Pd Sn Pd Pd Pd Sn Pd Pd", "substrate_atoms": 160, "positions_from_the_learned_potential_A": [[-7.6, 1.22, 7.08], [-7.6, 4.52, 7.1], [-9.12, 5.78, 7.36], [-7.6, 2.87, 7.96], [-9.12, 2.85, 9.02], [-9.12, 5.8, 9.25], [-7.6, 5.77, 10.26], [-6.08, 2.96, 10.97], [-7.6, 4.15, 11.1], [-7.6, 1.57, 11.17], [-9.12, 2.75, 12.99], [-6.08, 0.14, 13.08], [-7.6, 1.35, 13.16], [-9.12, 4.34, 13.97], [-7.6, 4.3, 15.01], [-7.6, 1.48, 15.09], [-9.12, 1.44, 16.13], [-7.6, 4.43, 16.94], [-9.12, 5.64, 17.02], [-9.12, 3.03, 17.11], [-7.6, 4.21, 18.93], [-7.6, 1.6, 19.02], [-9.12, 2.81, 19.1], [-7.6, 5.8, 19.91], [-9.12, 5.76, 20.95], [-9.12, 2.94, 21.03], [-7.6, 2.9, 22.07], [-6.08, 0.08, 22.88], [-7.6, 1.29, 22.96], [-7.6, 4.49, 23.05], [-9.12, 5.66, 24.9], [-6.08, 3.07, 24.97], [-7.6, 4.27, 25.03], [-9.12, 1.46, 25.83], [-7.59, 1.43, 26.87], [-7.6, 4.38, 27.01], [-9.12, 4.36, 28.04], [-7.63, 1.45, 28.77], [-9.12, 2.74, 28.94], [-9.12, 0.17, 28.97], [-4.56, 1.22, 7.08], [-4.56, 4.52, 7.1], [-6.08, 5.78, 7.36], [-4.56, 2.87, 7.96], [-6.08, 2.85, 9.02], [-6.08, 5.8, 9.25], [-4.56, 5.77, 10.26], [-3.04, 2.96, 10.97], [-4.56, 4.15, 11.1], [-4.56, 1.57, 11.17], [-6.08, 2.75, 12.99], [-3.04, 0.14, 13.08], [-4.56, 1.35, 13.16], [-6.08, 4.34, 13.97], [-4.56, 4.3, 15.01], [-4.56, 1.48, 15.09], [-6.08, 1.44, 16.13], [-4.56, 4.43, 16.94], [-6.08, 5.64, 17.02], [-6.08, 3.03, 17.11], [-4.56, 4.21, 18.93], [-4.56, 1.6, 19.02], [-6.08, 2.81, 19.1], [-4.56, 5.8, 19.91], [-6.08, 5.76, 20.95], [-6.08, 2.94, 21.03], [-4.56, 2.9, 22.07], [-3.04, 0.08, 22.88], [-4.56, 1.29, 22.96], [-4.56, 4.49, 23.05], [-6.08, 5.66, 24.89], [-3.04, 3.08, 24.97], [-4.57, 4.27, 25.02], [-6.09, 1.46, 25.8], [-4.56, 1.43, 26.84], [-4.56, 4.38, 26.99], [-6.08, 4.36, 28.02], [-4.58, 1.45, 28.72], [-6.05, 2.74, 28.95], [-6.05, 0.17, 28.97], [-1.52, 1.22, 7.08], [-1.52, 4.52, 7.1], [-3.04, 5.78, 7.36], [-1.52, 2.87, 7.96], [-3.04, 2.85, 9.02], [-3.04, 5.8, 9.25], [-1.52, 5.77, 10.26], [-0.0, 2.96, 10.97], [-1.52, 4.15, 11.1], [-1.52, 1.57, 11.17], [-3.04, 2.75, 12.99], [-0.0, 0.14, 13.08], [-1.52, 1.35, 13.16], [-3.04, 4.34, 13.97], [-1.52, 4.3, 15.01], [-1.52, 1.48, 15.09], [-3.04, 1.44, 16.13], [-1.52, 4.43, 16.94], [-3.04, 5.64, 17.02], [-3.04, 3.03, 17.11], [-1.52, 4.21, 18.93], [-1.52, 1.6, 19.02], [-3.04, 2.81, 19.1], [-1.52, 5.8, 19.91], [-3.04, 5.76, 20.95], [-3.04, 2.94, 21.03], [-1.52, 2.9, 22.07], [-0.0, 0.08, 22.88], [-1.52, 1.29, 22.96], [-1.52, 4.49, 23.05], [-3.04, 5.66, 24.89], [-12.15, 3.07, 24.97], [-1.51, 4.27, 25.02], [-3.04, 1.46, 25.79], [-1.52, 1.43, 26.83], [-1.51, 4.38, 26.99], [-3.04, 4.36, 27.98], [-1.5, 1.45, 28.71], [-3.04, 2.72, 28.9], [-3.04, 0.18, 28.92], [-10.64, 1.22, 7.08], [-10.64, 4.52, 7.1], [-0.0, 5.78, 7.36], [-10.64, 2.87, 7.96], [-0.0, 2.85, 9.02], [-0.0, 5.8, 9.25], [-10.64, 5.77, 10.26], [-9.12, 2.96, 10.97], [-10.64, 4.15, 11.1], [-10.64, 1.57, 11.17], [-12.16, 2.75, 12.99], [-9.12, 0.14, 13.08], [-10.64, 1.35, 13.16], [-12.16, 4.34, 13.97], [-10.64, 4.3, 15.01], [-10.64, 1.48, 15.09], [-12.16, 1.44, 16.13], [-10.64, 4.43, 16.94], [-12.16, 5.64, 17.02], [-12.16, 3.03, 17.11], [-10.64, 4.21, 18.93], [-10.64, 1.6, 19.02], [-12.16, 2.81, 19.1], [-10.64, 5.8, 19.91], [-12.16, 5.76, 20.95], [-12.16, 2.94, 21.03], [-10.64, 2.9, 22.07], [-9.12, 0.08, 22.88], [-10.64, 1.29, 22.96], [-10.64, 4.49, 23.05], [-12.16, 5.66, 24.89], [-9.12, 3.07, 24.98], [-10.63, 4.27, 25.03], [-12.14, 1.46, 25.8], [-10.64, 1.43, 26.87], [-10.64, 4.38, 27.01], [-0.0, 4.36, 28.02], [-10.61, 1.45, 28.78], [-0.03, 2.74, 28.94], [-0.03, 0.17, 28.96], [-5.1, 1.46, 43.24], [-5.1, 4.37, 43.32], [-7.13, 5.78, 42.09], [-7.13, 2.95, 42.09], [-5.1, 4.37, 40.61], [-5.1, 1.46, 40.61], [-7.13, 2.91, 39.28], [-7.13, 0.01, 39.28], [-5.1, 1.46, 37.88], [-5.1, 4.36, 37.88], [-7.13, 0.01, 36.49], [-7.13, 2.91, 36.49], [-5.11, 4.36, 35.1], [-5.12, 1.46, 35.11], [-7.16, 2.93, 33.74], [-7.16, 5.81, 33.75], [-5.11, 1.46, 32.42], [-5.09, 4.36, 32.29], [-7.09, 5.8, 31.08], [-7.09, 2.91, 31.07], [-9.15, 1.46, 43.24], [-9.16, 4.37, 43.32], [-11.18, 5.78, 42.09], [-11.18, 2.95, 42.09], [-9.15, 4.37, 40.61], [-9.15, 1.46, 40.61], [-11.18, 2.91, 39.28], [-11.18, 0.01, 39.28], [-9.15, 1.46, 37.88], [-9.15, 4.36, 37.88], [-11.18, 0.01, 36.49], [-11.18, 2.91, 36.49], [-9.15, 4.36, 35.12], [-9.15, 1.46, 35.09], [-11.15, 2.92, 33.74], [-11.15, 5.8, 33.75], [-9.15, 1.46, 32.35], [-9.15, 4.36, 32.22], [-11.21, 5.8, 31.08], [-11.21, 2.91, 31.07], [-1.05, 1.46, 43.24], [-1.05, 4.37, 43.32], [-3.08, 5.78, 42.09], [-3.07, 2.95, 42.09], [-1.05, 4.37, 40.61], [-1.05, 1.46, 40.61], [-3.08, 2.91, 39.28], [-3.08, 0.01, 39.28], [-1.05, 1.46, 37.88], [-1.05, 4.36, 37.88], [-3.08, 0.01, 36.49], [-3.08, 2.91, 36.49], [-1.04, 4.36, 35.1], [-1.03, 1.46, 35.11], [-3.07, 2.92, 33.77], [-3.08, 0.01, 33.78], [-1.04, 1.46, 32.42], [-1.06, 4.36, 32.29], [-3.08, 5.8, 31.15], [-3.07, 2.91, 31.13]], "relaxed_positions_A": [[-7.6, 1.22, 7.08], [-7.6, 4.52, 7.1], [-9.12, 5.78, 7.36], [-7.6, 2.87, 7.96], [-9.12, 2.85, 9.02], [-9.12, 5.8, 9.25], [-7.6, 5.77, 10.26], [-6.08, 2.96, 10.97], [-7.6, 4.15, 11.1], [-7.6, 1.57, 11.17], [-9.12, 2.75, 12.99], [-6.08, 0.14, 13.08], [-7.6, 1.35, 13.16], [-9.12, 4.34, 13.97], [-7.6, 4.3, 15.01], [-7.6, 1.48, 15.09], [-9.12, 1.44, 16.13], [-7.6, 4.43, 16.94], [-9.12, 5.64, 17.02], [-9.12, 3.03, 17.11], [-7.6, 4.21, 18.93], [-7.6, 1.6, 19.02], [-9.12, 2.81, 19.1], [-7.6, 5.8, 19.91], [-9.12, 5.76, 20.95], [-9.12, 2.94, 21.03], [-7.6, 2.9, 22.07], [-6.08, 0.08, 22.88], [-7.6, 1.29, 22.96], [-7.6, 4.49, 23.05], [-9.12, 5.67, 24.89], [-6.09, 3.06, 24.95], [-7.61, 4.27, 25.05], [-9.12, 1.45, 25.88], [-7.59, 1.43, 26.89], [-7.59, 4.38, 26.98], [-9.12, 4.36, 28.03], [-7.63, 1.45, 28.84], [-9.12, 2.74, 28.9], [-9.12, 0.16, 28.92], [-4.56, 1.22, 7.08], [-4.56, 4.52, 7.1], [-6.08, 5.78, 7.36], [-4.56, 2.87, 7.96], [-6.08, 2.85, 9.02], [-6.08, 5.8, 9.25], [-4.56, 5.77, 10.26], [-3.04, 2.96, 10.97], [-4.56, 4.15, 11.1], [-4.56, 1.57, 11.17], [-6.08, 2.75, 12.99], [-3.04, 0.14, 13.08], [-4.56, 1.35, 13.16], [-6.08, 4.34, 13.97], [-4.56, 4.3, 15.01], [-4.56, 1.48, 15.09], [-6.08, 1.44, 16.13], [-4.56, 4.43, 16.94], [-6.08, 5.64, 17.02], [-6.08, 3.03, 17.11], [-4.56, 4.21, 18.93], [-4.56, 1.6, 19.02], [-6.08, 2.81, 19.1], [-4.56, 5.8, 19.91], [-6.08, 5.76, 20.95], [-6.08, 2.94, 21.03], [-4.56, 2.9, 22.07], [-3.04, 0.08, 22.88], [-4.56, 1.29, 22.96], [-4.56, 4.49, 23.05], [-6.08, 5.66, 24.87], [-3.04, 3.07, 24.93], [-4.57, 4.26, 25.03], [-6.1, 1.46, 25.82], [-4.56, 1.43, 26.83], [-4.56, 4.38, 26.96], [-6.07, 4.36, 28.01], [-4.57, 1.45, 28.73], [-6.03, 2.75, 28.92], [-6.03, 0.16, 28.94], [-1.52, 1.22, 7.08], [-1.52, 4.52, 7.1], [-3.04, 5.78, 7.36], [-1.52, 2.87, 7.96], [-3.04, 2.85, 9.02], [-3.04, 5.8, 9.25], [-1.52, 5.77, 10.26], [-0.0, 2.96, 10.97], [-1.52, 4.15, 11.1], [-1.52, 1.57, 11.17], [-3.04, 2.75, 12.99], [0.0, 0.14, 13.08], [-1.52, 1.35, 13.16], [-3.04, 4.34, 13.97], [-1.52, 4.3, 15.01], [-1.52, 1.48, 15.09], [-3.04, 1.44, 16.13], [-1.52, 4.43, 16.94], [-3.04, 5.64, 17.02], [-3.04, 3.03, 17.11], [-1.52, 4.21, 18.93], [-1.52, 1.6, 19.02], [-3.04, 2.81, 19.1], [-1.52, 5.8, 19.91], [-3.04, 5.76, 20.95], [-3.04, 2.94, 21.03], [-1.52, 2.9, 22.07], [0.0, 0.08, 22.88], [-1.52, 1.29, 22.96], [-1.52, 4.49, 23.05], [-3.04, 5.66, 24.86], [-12.15, 3.06, 24.95], [-1.51, 4.26, 25.02], [-3.04, 1.46, 25.79], [-1.52, 1.43, 26.82], [-1.52, 4.38, 26.96], [-3.04, 4.36, 27.97], [-1.51, 1.45, 28.72], [-3.04, 2.73, 28.87], [-3.04, 0.18, 28.89], [-10.64, 1.22, 7.08], [-10.64, 4.52, 7.1], [-0.0, 5.78, 7.36], [-10.64, 2.87, 7.96], [-0.0, 2.85, 9.02], [-0.0, 5.8, 9.25], [-10.64, 5.77, 10.26], [-9.12, 2.96, 10.97], [-10.64, 4.15, 11.1], [-10.64, 1.57, 11.17], [-12.16, 2.75, 12.99], [-9.12, 0.14, 13.08], [-10.64, 1.35, 13.16], [-12.16, 4.34, 13.97], [-10.64, 4.3, 15.01], [-10.64, 1.48, 15.09], [-12.16, 1.44, 16.13], [-10.64, 4.43, 16.94], [-12.16, 5.64, 17.02], [-12.16, 3.03, 17.11], [-10.64, 4.21, 18.93], [-10.64, 1.6, 19.02], [-12.16, 2.81, 19.1], [-10.64, 5.8, 19.91], [-12.16, 5.76, 20.95], [-12.16, 2.94, 21.03], [-10.64, 2.9, 22.07], [-9.12, 0.08, 22.88], [-10.64, 1.29, 22.96], [-10.64, 4.49, 23.05], [-12.16, 5.66, 24.87], [-9.12, 3.05, 24.98], [-10.63, 4.27, 25.05], [-12.14, 1.46, 25.82], [-10.65, 1.43, 26.89], [-10.65, 4.38, 26.98], [-0.01, 4.36, 28.0], [-10.61, 1.45, 28.85], [-0.05, 2.75, 28.91], [-0.06, 0.16, 28.93], [-5.1, 1.46, 43.25], [-5.1, 4.36, 43.33], [-7.12, 5.78, 42.1], [-7.12, 2.95, 42.1], [-5.09, 4.36, 40.62], [-5.1, 1.46, 40.62], [-7.12, 2.9, 39.29], [-7.12, 0.01, 39.29], [-5.1, 1.46, 37.89], [-5.1, 4.36, 37.89], [-7.12, 0.0, 36.5], [-7.12, 2.91, 36.5], [-5.1, 4.36, 35.11], [-5.12, 1.46, 35.13], [-7.14, 2.92, 33.75], [-7.14, 5.8, 33.75], [-5.1, 1.46, 32.43], [-5.08, 4.36, 32.33], [-7.09, 5.81, 31.08], [-7.1, 2.9, 31.07], [-9.15, 1.46, 43.25], [-9.15, 4.36, 43.33], [-11.18, 5.78, 42.1], [-11.18, 2.95, 42.1], [-9.15, 4.36, 40.62], [-9.15, 1.46, 40.62], [-11.18, 2.9, 39.29], [-11.18, 0.01, 39.29], [-9.15, 1.46, 37.89], [-9.15, 4.36, 37.89], [-11.18, 0.0, 36.5], [-11.18, 2.91, 36.5], [-9.15, 4.36, 35.12], [-9.15, 1.46, 35.09], [-11.16, 2.92, 33.75], [-11.16, 5.8, 33.75], [-9.15, 1.46, 32.36], [-9.15, 4.36, 32.25], [-11.2, 5.81, 31.08], [-11.2, 2.9, 31.07], [-1.04, 1.46, 43.25], [-1.04, 4.36, 43.33], [-3.07, 5.78, 42.1], [-3.07, 2.95, 42.1], [-1.04, 4.36, 40.62], [-1.04, 1.46, 40.62], [-3.07, 2.9, 39.29], [-3.07, 0.01, 39.29], [-1.04, 1.46, 37.89], [-1.04, 4.36, 37.89], [-3.07, 0.0, 36.5], [-3.07, 2.91, 36.5], [-1.04, 4.36, 35.11], [-1.03, 1.46, 35.12], [-3.07, 2.91, 33.77], [-3.07, 0.01, 33.78], [-1.04, 1.46, 32.42], [-1.06, 4.36, 32.33], [-3.07, 5.81, 31.14], [-3.07, 2.9, 31.14]], "largest_force_eV_per_A": 0.067}, "run_times": ["structure search with the learned potential PET-MAD and D3 (220 atoms): 714 s on 16 vCPUs (AMD EPYC).", "r²SCAN+rVV10 potentials and edges of a bulk crystal in our DFT code (10 atoms): 6 s on 16 vCPUs (AMD EPYC).", "HSE06 band edges of a bulk crystal in our DFT code (10 atoms): 10 s on 16 vCPUs (AMD EPYC).", "r²SCAN+rVV10 relaxation of a slab in our DFT code, 7 runs (60 to 220 atoms): 63 to 2,016 s each on 16 vCPUs (AMD EPYC, Intel Xeon).", "r²SCAN+rVV10 single point of a slab in our DFT code, 3 runs (220 atoms): 700 to 828 s each on 60 vCPUs (AMD EPYC, Intel Xeon).", "r²SCAN+rVV10 single point of a slab in our DFT code, 4 runs (60 to 160 atoms): 59 to 218 s each on 16 vCPUs (AMD EPYC)."]}